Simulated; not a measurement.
{"property": "nucleation of a metal on a surface: a small cluster, flat against heaped", "metal": "Au", "atoms": 3, "substrate": "hydroxylated α-Al₂O₃(0001), with 15.3 bridging OH per nm²", "series": ["Au clusters on hydroxylated α-Al₂O₃(0001), with 15.3 bridging OH per nm², by the number of atoms", "Clusters of 3 atoms on hydroxylated α-Al₂O₃(0001), with 15.3 bridging OH per nm², by the metal", "Clusters of 3 Au atoms, by the substrate"], "slab": "The slab was cut from the bulk crystal, with 4 Al–O₃–Al layers, of which the lowest is held. Each outer Al was replaced by three H. Its back is bare and relaxed. Its cell has 154 atoms.", "method": "Plane-wave PAW DFT, with a dipole correction, a 2×2 k-mesh and 0.03 eV of Gaussian smearing, from which the energies are extrapolated to none. r²SCAN+rVV10 (cutoff 570 eV) chose the structures. PBEsol (510 eV) and rev-vdW-DF2 (510 eV) relaxed those again wherever they give a value, with no wider search. All are on r²SCAN+rVV10's lattice. In the DFT code each final energy had a search for lower electronic states with collinear spins, which doesn't try every magnetic order. There is no spin–orbit, zero-point or thermal term, and no vibrations were calculated. The free atom is in each method's lowest state, which needn't be the real atom's.", "search": "The learned potentials PET-MAD-S v1.6.0 and PET-OMat-S v1.0.0 (with D3) and a third one relaxed 390 random, grown and altered starts, and any that split or came within 4.3 Å of its periodic image was dropped. r²SCAN+rVV10 at 450 eV on a 1×1 k-mesh shifted off Γ began to relax 17 of their low structures, and went on with 8, of which 4 had the full settings. A potential also chose some of the relaxations' steps, but every structure here ends on DFT's own forces (at most 0.06 eV/Å, or 0.08 in the other relaxed methods).", "definitions": "A cluster is heaped if an atom sits on top of others, or stands over 1.2 Å above one and clearly further from the slab, so an upright one counts. Any other is called flat, and can be tilted, puckered or even three-dimensional. Either may be a saddle. One under which a bond of the slab has parted counts apart, as reacted. Reactions, alloying and defects weren't searched for. But for their difference, the energies are of the lower of flat and heaped, and a positive binding is a gain.", "known_errors": "This method missed our own marks against measurements. In r²SCAN+rVV10, dimers' binding on metals had a median error of 47% (0.09 eV; always guessing the measured median gives 34%), too strong in 6 of 14, with the right sign in 10 of 11 changes over 0.1 eV. Lone atoms' binding, nearly all on metals, had a median error of 26% (0.53 eV; always guessing the measured median gives 15%), too strong in 21 of 26, with the right sign in 48 of 62 changes over 0.1 eV. Whether the flat cluster of six is the lower gave the observed wetting in 50 of 59 pairs, and wrongly said 'wets' in 9 and 'does not wet' in 0, while guessing that metals alone are wetted gets 50. No nitride, silica or passivated face was among these. A search of twice the effort from another seed, on 25 random pairs of this sort, ended over 0.1 eV lower for 8 of 129 structures and as much higher for 1 (by at most 1.2 eV, or 11% of that one's binding against free atoms). It found 6 forms that the first hadn't, and missed 3. With a denser mesh (and a metal one layer thicker) or a wider sheet, the binding per atom of 12 clusters of four against free atoms moved by at most 0.09 eV (2%). Heaped less flat moved by at most 0.11 eV (10% of its mean size), but for one case whose new search missed the lowest heap, by 2.0 eV.", "doubts": ["Some of these results are doubtful; see the notes after them."], "note": "Its flat form's atoms differ in height by 1.0 Å, so that form isn't a level layer.", "energies_eV": {"heaped less flat, for the whole cluster (positive if flat is lower)": {"r²SCAN+rVV10": -0.54, "PBEsol": -0.47, "rev-vdW-DF2": -0.51}, "binding per atom, against lone adatoms": {"r²SCAN+rVV10": 0.98, "PBEsol": 1.11, "rev-vdW-DF2": 0.98}, "binding of the last atom, against a lone adatom": {"r²SCAN+rVV10": 0.8, "PBEsol": 0.9, "rev-vdW-DF2": 0.71}, "energy per atom over the bulk metal": {"r²SCAN+rVV10": 1.82, "PBEsol": 1.77, "rev-vdW-DF2": 1.58}, "binding per atom, against free atoms": {"r²SCAN+rVV10": 2.0, "PBEsol": 1.96, "rev-vdW-DF2": 1.79}}, "agreement_on_the_sign": {"heaped less flat, for the whole cluster (positive if flat is lower)": "all 3 methods agree", "binding per atom, against lone adatoms": "all 3 methods agree"}, "structures_in_r²SCAN+rVV10": {"surface_cell_ang": [[12.58, 0.0], [-6.29, 10.89]], "flat": {"shape": "a line", "raised_atoms": 0, "distances_between_neighbours_ang": [2.52, 2.58], "each_atom's_nearest_in_the_slab_ang": ["H 2.26, H 2.55", "O 2.16", "H 2.29"], "heights_over_the_clean_slab's_highest_atom_but_H_ang": [2.94, 2.13, 3.11], "largest_move_of_a_slab_atom_but_H_ang": 0.16, "bader_charge_e": -0.12, "atoms'_Hirshfeld_moments_muB": [0.1, 0.5, 0.2], "moment_of_the_cell_muB": 1.0, "highest_filled_and_lowest_empty_level_on_the_mesh_from_the_vacuum_eV": [-6.06, -5.07], "binding_within_the_cluster_lifted_off_and_frozen_eV": 3.9, "binding_of_that_frozen_cluster_to_the_slab_eV": 1.57, "distance_to_its_periodic_image_ang": 7.9, "atoms_from_its_middle_ang": ["Au 0.05 0.12 0.21", "Au 2.37 -0.69 -0.60", "Au -2.42 0.57 0.38"], "nearest_slab_atoms_ang": ["O 2.69 -0.54 -2.73", "H 0.11 -0.76 -1.87", "H -2.09 0.95 -1.85", "H 0.99 1.28 -1.85", "H 3.45 0.09 -2.79", "H 2.11 -3.55 -1.90", "O 0.04 -1.00 -2.81", "O -1.88 1.04 -2.80", "H -3.35 2.78 -1.87", "O 1.89 -3.19 -2.76", "H -2.40 -1.93 -1.89", "O 0.96 1.45 -2.80"]}, "heaped": {"shape": "planar", "raised_atoms": 1, "distances_between_neighbours_ang": [2.52, 2.67, 2.73], "each_atom's_nearest_in_the_slab_ang": ["H 2.48, H 2.67", "O 2.11", "H 4.12"], "heights_over_the_clean_slab's_highest_atom_but_H_ang": [3.13, 2.07, 4.55], "largest_move_of_a_slab_atom_but_H_ang": 0.1, "bader_charge_e": -0.14, "atoms'_Hirshfeld_moments_muB": [0.5, 0.1, 0.3], "moment_of_the_cell_muB": 1.0, "highest_filled_and_lowest_empty_level_on_the_mesh_from_the_vacuum_eV": [-4.73, -3.74], "binding_within_the_cluster_lifted_off_and_frozen_eV": 3.98, "binding_of_that_frozen_cluster_to_the_slab_eV": 2.03, "distance_to_its_periodic_image_ang": 10.4, "atoms_from_its_middle_ang": ["Au -1.42 0.72 -0.12", "Au 0.91 -0.25 -1.18", "Au 0.51 -0.47 1.30"], "nearest_slab_atoms_ang": ["O 1.25 -0.11 -3.25", "H -1.32 -0.28 -2.39", "H 2.00 0.53 -3.32", "H -0.39 1.71 -2.37", "H 0.81 -3.04 -2.42", "O -1.38 -0.56 -3.32", "H 3.28 -1.93 -2.40", "O 0.45 -2.77 -3.27", "O -0.48 1.88 -3.32"]}}, "lone_adatom": {"binding_against_the_free_atom_eV": {"r²SCAN+rVV10": 1.02, "PBEsol": 0.85, "rev-vdW-DF2": 0.82}, "in_r²SCAN+rVV10": {"each_atom's_nearest_in_the_slab_ang": ["O 2.23, H 2.52, H 2.55"], "heights_over_the_clean_slab's_highest_atom_but_H_ang": [2.18], "largest_move_of_a_slab_atom_but_H_ang": 0.08, "bader_charge_e": -0.14, "atoms'_Hirshfeld_moments_muB": [0.8], "moment_of_the_cell_muB": 1.0, "highest_filled_and_lowest_empty_level_on_the_mesh_from_the_vacuum_eV": [-5.05, -3.47]}}, "free_atom's_unpaired_electrons": {"r²SCAN+rVV10": 1.0, "PBEsol": 1.0, "rev-vdW-DF2": 1.0, "HSE06+D3(BJ)": 1.0}, "bulk_metal_cohesive_energy_eV": {"r²SCAN+rVV10": 3.82, "PBEsol": 3.73, "rev-vdW-DF2": 3.37}, "clean_slab_in_r²SCAN+rVV10": {"band_edges_from_the_vacuum_on_a_3x3_mesh_through_Gamma_eV": [-5.57, -0.57]}, "other_runs": "Those of the lone adatom, the clean slab and the other references are in this pair's record of two atoms, and each smaller cluster's in its own.", "notes_on_the_results": {"doubts": ["Under the flat cluster, a slab atom over 4.5 Å away moved by 1.1 Å, so its energy may include a change of the surface itself."]}, "run_times": ["relaxations with a learned potential, and not DFT, 3 runs (157 atoms): 1 to 19 s each on one shared H100.", "search for a cluster's structures on the learned potential PET-MAD-S v1.6.0 (157 atoms): 648 s on 8 vCPUs (Intel Xeon).", "search for a cluster's structures on the learned potential PET-OMat-S v1.0.0 (157 atoms): 1,425 s on 8 vCPUs (Intel Xeon).", "r²SCAN+rVV10 points of a first look at a cluster (first steps chosen on PET-MAD-S v1.6.0, corrected to them), in the DFT code, 6 runs (157 atoms): 132 to 369 s each on 8 vCPUs (AMD EPYC, AMD EPYC 9755, Intel Xeon).", "r²SCAN+rVV10 points of a first look at a cluster (first steps chosen on PET-OMat-S v1.0.0, corrected to them), in the DFT code, 7 runs (157 atoms): 160 to 259 s each on 8 vCPUs (AMD EPYC 9755, Intel Xeon).", "r²SCAN+rVV10 points of a first look at a cluster, in the DFT code, 4 runs (157 atoms): 131 to 239 s each on 8 vCPUs (AMD EPYC 9755, Intel Xeon).", "r²SCAN+rVV10 points that relax a cluster (first steps chosen on PET-MAD-S v1.6.0, corrected to them), in the DFT code, 3 runs (157 atoms): 433 to 1,029 s each on 8 vCPUs (AMD EPYC 9755, Intel Xeon).", "r²SCAN+rVV10 points that relax a cluster (first steps chosen on PET-OMat-S v1.0.0, corrected to them), in the DFT code (157 atoms): 233 s on 8 vCPUs (AMD EPYC).", "r²SCAN+rVV10 points that relax a cluster, in the DFT code, 4 runs (157 atoms): 69 to 115 s each on 8 vCPUs (AMD EPYC, AMD EPYC 9755, Intel Xeon).", "r²SCAN+rVV10 points that relax a cluster, with the search for lower states (first steps chosen on PET-MAD-S v1.6.0, corrected to them), in the DFT code, 2 runs (157 atoms): 431 to 767 s each on 16 vCPUs (Intel Xeon).", "r²SCAN+rVV10 points that relax a cluster, with the search for lower states (first steps chosen on PET-OMat-S v1.0.0, corrected to them), in the DFT code (157 atoms): 1,017 s on 16 vCPUs (Intel Xeon 6975P-C).", "r²SCAN+rVV10 points that relax a cluster, with the search for lower states, in the DFT code (157 atoms): 733 s on 16 vCPUs (Intel Xeon).", "PBEsol points that relax a cluster, with the search for lower states (first steps chosen on PET-OMat-S v1.0.0, corrected to them), in the DFT code (157 atoms): 451 s on 16 vCPUs (AMD EPYC 9755).", "rev-vdW-DF2 points that relax a cluster, with the search for lower states (first steps chosen on PET-OMat-S v1.0.0, corrected to them), in the DFT code (157 atoms): 374 s on 16 vCPUs (AMD EPYC).", "r²SCAN+rVV10 single points of a cluster lifted off its slab, with the search for lower states, in the DFT code, 2 runs (3 atoms): 46 to 82 s each on 8 vCPUs (AMD EPYC, AMD EPYC 9755).", "PBEsol points that relax a cluster, with the search for lower states (first steps chosen on PET-MAD-S v1.6.0, corrected to them), in the DFT code (157 atoms): 205 s on 16 vCPUs (AMD EPYC).", "rev-vdW-DF2 points that relax a cluster, with the search for lower states (first steps chosen on PET-MAD-S v1.6.0, corrected to them), in the DFT code (157 atoms): 206 s on 16 vCPUs (AMD EPYC)."]}